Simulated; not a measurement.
{"formula": "TaAsO4", "space_group": "P-1", "property": "band gap", "method": {"name": "HSE06, without phonons or spin–orbit coupling, but for the values that name the coupling", "program": "dft", "known_error": "In our tests on 25 oxides of early transition metals to which it gave 2 to 4 eV, HSE06 missed the measured gap, mostly an edge of absorption, by 0.4 eV on average, and was usually too wide."}, "notes": ["The change that spin–orbit coupling makes to the gap is from HSE06 made self-consistent with it.", "Coordinates of k are in the reciprocal axes of the conventional cell."], "structure": {"cell": {"a": 5.475, "b": 7.587, "c": 8.067, "alpha": 102.44, "beta": 91.42, "gamma": 93.42}, "sites": [["Ta", "2i", 0.2328, 0.3364, 0.2002], ["Ta", "2i", 0.2464, 0.3317, 0.6786], ["As", "2i", 0.1294, 0.8633, 0.1376], ["As", "2i", 0.2981, 0.875, 0.6684], ["O", "2i", 0.0189, 0.916, 0.8129], ["O", "2i", 0.0654, 0.8124, 0.3346], ["O", "2i", 0.0695, 0.5477, 0.7512], ["O", "2i", 0.1518, 0.2775, 0.954], ["O", "2i", 0.2684, 0.3392, 0.4534], ["O", "2i", 0.3973, 0.1006, 0.6749], ["O", "2i", 0.4462, 0.5391, 0.2115], ["O", "2i", 0.4864, 0.1609, 0.1769]], "relaxed_in": "r²SCAN", "starting_structure": "a guess, made by putting other elements into another crystal's structure, and relaxing or resizing it with learned potentials"}, "values": {"band_gap_eV": 3.94, "gap_type": "indirect", "valence_top_at": "Γ", "conduction_bottom_at": "zone-boundary point k = (0, 0.5, −0.5)", "least_direct_gap_eV": 4.05, "least_direct_gap_at": "Γ", "band_gap_with_spin_orbit_eV": 3.9, "least_direct_gap_with_spin_orbit_eV": 3.99}, "ground_state": {"method": "r²SCAN", "program": "dft", "energy_above_hull_meV_per_atom": 24, "band_gap_eV": 3.11, "band_gap_with_spin_orbit_eV": 3.06, "magnetic_order": "none"}, "run_times": {"this_property": ["HSE06 single point with band energies, 2 runs (24 atoms): 12 s (12 k-points, bands at 1 k-point) and 32 s (18 k-points, bands at 7 k-points) on 16 vCPUs (AMD EPYC).", "HSE06+SOC single point with band energies (24 atoms, 12 k-points, bands at 1 k-point): 61 s on 32 vCPUs (AMD EPYC).", "Together these used 44 vCPU-minutes."]}}